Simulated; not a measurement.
{"title": "Ordered monolayers of R–OH (R = 1H,1H,2H,2H-perfluorodecyl) on bare α-Al₂O₃(1-102)", "method": "Plane-wave PAW DFT in VASP 6.6.1, at 0 K with no vibrations. rev-vdW-DF2 relaxed the structures, and r²SCAN+rVV10, optB88-vdW and BEEF-vdW are single points on those. The three vdW-DFs use VASP's recommended PAW datasets at 500 eV, and r²SCAN+rVV10 harder ones at 600 eV. The single points have real-space projectors, a dipole correction and on a metal a finer mesh of k-points than the relaxations. Smearing is Gaussian, of 0.15 eV on a metal and otherwise 0.03, and energies are extrapolated to none. At each density, rigid molecules with extended chains were packed from random starts, the learned potential PET-MAD-S with D3 relaxed and varied the best of those, and DFT relaxed the lowest few. The free molecule is the lowest of up to four conformers, with its chain extended. A second search on the potential began from the lowest arrangements of the heads and their protons that it had found with ethyl tails.", "known_errors": "This kind of calculation missed our marks against measured monolayers, each of which was compared at its measured density, or else at the one with the lowest energy per molecule. For 33 layers the change of work function was off by 0.5 to 0.6 eV (69 to 87%, by the functional), mostly too negative, which is about as poor as guessing one value. Only 8 of those were measured from a clean face, and there rev-vdW-DF2 was off by 0.4 eV (56%). The tilts of 22 were off by 23° (109%), mostly too large. The thicknesses of 13 were off by 18%, and the densities of 18 by 19%, both mostly too small. The energies are unchecked. A second, harder search of 55 random layers found a packing over 0.1 eV lower for 3 of them, by up to 0.3 eV (16%). It moved their changes of work function, which depend strongly on the packing, by about 0.14 eV (12%) on average, and by up to 1.6 eV. Finer k-points moved 16 layers' energies by at most 0.02 eV (0.3% on average). The layer is a perfect crystal with at most three molecules in its cell, on a flat face. So small a cell can space the heads unevenly, which overstates a layer's crowding. A real layer has disordered chains, domains and pinholes, and may rebuild the face, as thiolates do on Cu, Ag and Au by binding adatoms. The search started from the stated form of the head, with acidic protons free to move, so another form may be lower. No barrier to forming the layer, or to its falling apart, was calculated. The energies leave out the entropy that a gas loses on binding, and any solvent, so they don't by themselves say which density forms. ", "face": {"name": "bare α-Al₂O₃(1-102)", "made": "The slab was cut from the bulk crystal, with 3 layers of five planes, of which the lowest is held. Its back is bare and relaxed. It keeps the lattice constants of r²SCAN+rVV10, and was relaxed again in each layer's own cell."}, "molecule": {"formula": "C₁₀H₅F₁₇O", "smiles": "OCCC(F)(F)C(F)(F)C(F)(F)C(F)(F)C(F)(F)C(F)(F)C(F)(F)C(F)(F)F", "R": "1H,1H,2H,2H-perfluorodecyl"}, "equation": "R–OH → RO* + H*", "notation": "* marks what is on the face, and a negative energy is downhill from the clean face and the gas. The H* is on one of the face's anions. A tilt is from the face's normal, and the thickness runs from the clean face's highest atom to each molecule's highest, both other than H, and is averaged over the cell's molecules. The change of work function is that of the vacuum level over the face, against that under the slab. It leaves out band bending.", "layers": [{"molecules_per_nm²": 3.08, "area_per_molecule_Å²": 32.5, "molecules_in_the_cell": 3, "k_points": "2×2", "energy_of_the_equation_per_molecule_eV": {"rev-vdW-DF2": -2.4, "r²SCAN+rVV10": -2.72, "optB88-vdW": -2.98, "BEEF-vdW": -2.31}, "energy_per_area_in_rev-vdW-DF2_eV_per_nm²": -7.4, "change_of_work_function_eV": {"rev-vdW-DF2": 0.24, "r²SCAN+rVV10": 0.31, "optB88-vdW": 0.25, "BEEF-vdW": 0.33}, "tilt_of_each_tail_degrees": [41, 45, 43], "thickness_Å": 11.9, "gauche_bonds_within_the_cell's_tails": 1, "each_molecule's_bonds_to_the_face_Å": ["O–Al 1.74, F–Al 2.06", "O–Al 1.81", "O–Al 1.82"], "packings_relaxed_with_the_potential": 480, "DFT's_other_packings_above_it_eV_per_molecule": [0.01, 0.05]}, {"molecules_per_nm²": 2.74, "area_per_molecule_Å²": 36.5, "molecules_in_the_cell": 2, "k_points": "1×3", "energy_of_the_equation_per_molecule_eV": {"rev-vdW-DF2": -2.38, "r²SCAN+rVV10": -2.66, "optB88-vdW": -2.96, "BEEF-vdW": -2.22}, "energy_per_area_in_rev-vdW-DF2_eV_per_nm²": -6.5, "change_of_work_function_eV": {"rev-vdW-DF2": 0.29, "r²SCAN+rVV10": 0.34, "optB88-vdW": 0.29, "BEEF-vdW": 0.36}, "tilt_of_each_tail_degrees": [47, 49], "thickness_Å": 10.7, "gauche_bonds_within_the_cell's_tails": 1, "each_molecule's_bonds_to_the_face_Å": ["O–Al 1.83", "O–Al 1.81, F–Al 2.13"], "packings_relaxed_with_the_potential": 431, "DFT's_other_packings_above_it_eV_per_molecule": [0.0, 0.03]}, {"molecules_per_nm²": 2.05, "area_per_molecule_Å²": 48.7, "molecules_in_the_cell": 1, "k_points": "3×3", "energy_of_the_equation_per_molecule_eV": {"rev-vdW-DF2": -2.66, "r²SCAN+rVV10": -3.01, "optB88-vdW": -3.2, "BEEF-vdW": -2.32}, "energy_per_area_in_rev-vdW-DF2_eV_per_nm²": -5.5, "change_of_work_function_eV": {"rev-vdW-DF2": -0.88, "r²SCAN+rVV10": -0.84, "optB88-vdW": -0.88, "BEEF-vdW": -0.82}, "tilt_of_each_tail_degrees": [60], "thickness_Å": 9.3, "gauche_bonds_within_the_cell's_tails": 1, "each_molecule's_bonds_to_the_face_Å": ["O–Al 1.82, F–Al 2.16"], "packings_relaxed_with_the_potential": 237, "DFT's_other_packings_above_it_eV_per_molecule": [0.03]}], "between_the_densities": {"molecules_per_nm²_with_the_lowest_energy_per_molecule": {"rev-vdW-DF2": 2.05, "r²SCAN+rVV10": 2.05, "optB88-vdW": 2.05, "BEEF-vdW": 2.05}, "one_density_is_within_0.05_eV_of_the_lowest_in_every_method": true, "energy_of_each_added_molecule_eV": {"from 2.05 to 2.74 per nm²": {"rev-vdW-DF2": -1.5, "r²SCAN+rVV10": -1.6, "optB88-vdW": -2.2, "BEEF-vdW": -1.9}, "from 2.74 to 3.08 per nm²": {"rev-vdW-DF2": -2.6, "r²SCAN+rVV10": -3.2, "optB88-vdW": -3.2, "BEEF-vdW": -3.1}}, "note": "An added molecule's energy is a small difference between two layers, which magnifies their errors several times."}, "structure_of_one_layer": {"molecules_per_nm²": 3.08, "cell_Å": [[9.043, 6.763, 0.0], [-8.369, 4.509, 0.0], [0.0, 0.0, 42.0]], "atoms_Å": ["O -2.24 2.47 1.00 held", "O -1.77 5.12 1.00 held", "Al -3.12 3.95 1.41 held", "Al -0.05 5.21 1.41 held", "O 0.19 3.41 1.92 held", "O -0.57 0.91 1.92 held", "Al -1.30 2.57 2.69 held", "Al -2.21 5.97 2.69 held", "O -2.41 4.01 3.13 held", "O -0.39 5.83 3.13 held", "O 1.30 3.98 4.43", "O -0.71 2.15 4.43", "Al 0.22 5.43 4.82", "Al -3.08 4.30 4.82", "O -2.95 2.60 5.53", "O -1.27 4.60 5.54", "Al -2.01 6.26 6.27", "Al -1.15 2.89 6.27", "O -1.34 0.98 6.64", "O 0.67 2.80 6.63", "O -1.80 3.17 7.95", "O -1.44 5.85 8.00", "Al -2.88 4.59 8.34", "Al -2.08 1.34 8.40", "O 0.52 4.02 9.15", "O -0.19 1.50 9.19", "Al -0.95 3.09 10.06", "Al -1.82 6.64 9.89", "O -2.03 4.69 10.16", "O -2.46 2.05 10.09", "O 0.19 6.98 1.00 held", "O 0.66 9.63 1.00 held", "Al -0.69 8.46 1.41 held", "Al 2.38 9.72 1.41 held", "O 2.62 7.91 1.92 held", "O 1.86 5.41 1.92 held", "Al 1.13 7.08 2.69 held", "Al 0.22 10.47 2.69 held", "O 0.02 8.52 3.13 held", "O 2.04 10.34 3.13 held", "O 3.73 8.48 4.42", "O 1.71 6.65 4.43", "Al 2.65 9.93 4.81", "Al -0.65 8.81 4.82", "O -0.53 7.10 5.55", "O 1.15 9.11 5.54", "Al 0.41 10.80 6.24", "Al 1.28 7.39 6.25", "O 1.07 5.48 6.65", "O 3.09 7.31 6.63", "O 0.59 7.68 7.93", "O 1.06 10.37 7.94", "Al -0.50 9.12 8.33", "Al 0.35 5.72 8.40", "O 2.92 8.55 9.14", "O 2.21 6.04 9.18", "Al 1.31 7.72 9.68", "Al 0.63 11.00 9.65", "O 0.44 9.24 10.11", "O -0.04 6.57 10.10", "O -6.43 4.72 1.00 held", "O 2.41 2.87 1.00 held", "Al 1.07 1.70 1.41 held", "Al -4.23 7.46 1.41 held", "O -4.00 5.66 1.92 held", "O -4.76 3.16 1.92 held", "Al -5.48 4.82 2.69 held", "Al 1.98 3.71 2.69 held", "O 1.77 1.75 3.13 held", "O 3.79 3.58 3.13 held", "O -2.88 6.23 4.43", "O -4.89 4.41 4.42", "Al -3.96 7.69 4.81", "Al 1.10 2.06 4.82", "O -7.13 4.85 5.53", "O 2.92 2.35 5.55", "Al 2.16 4.03 6.26", "Al -5.33 5.15 6.23", "O -5.52 3.22 6.59", "O -3.52 5.05 6.62", "O -6.05 5.41 7.94", "O 2.78 3.63 7.96", "Al 1.24 2.39 8.37", "Al -6.15 3.43 8.28", "O -3.65 6.31 9.08", "O -4.43 3.83 9.11", "Al -5.22 5.52 9.60", "Al 2.33 4.25 9.78", "O 2.23 2.44 10.08", "O -6.63 4.32 10.21", "O 4.37 4.72 1.00 held", "O 4.84 7.38 1.00 held", "Al 3.50 6.21 1.41 held", "Al 6.57 7.46 1.41 held", "O 6.80 5.66 1.92 held", "O -2.33 7.67 1.92 held", "Al 5.31 4.82 2.69 held", "Al 4.41 8.22 2.69 held", "O 4.20 6.26 3.13 held", "O 6.22 8.09 3.13 held", "O 7.92 6.23 4.43", "O -2.46 8.92 4.43", "Al 6.84 7.70 4.82", "Al 3.53 6.56 4.82", "O 3.66 4.85 5.54", "O 5.34 6.86 5.53", "Al 4.61 8.51 6.25", "Al 5.46 5.16 6.23", "O -3.09 7.73 6.60", "O -1.09 9.57 6.62", "O 4.76 5.42 7.95", "O 5.17 8.12 7.94", "Al 3.70 6.94 8.39", "Al 4.59 3.48 8.29", "O 7.16 6.32 9.11", "O -2.01 8.36 9.08", "Al 5.57 5.55 9.61", "Al 4.80 8.79 10.01", "O 4.62 6.94 10.12", "O 4.18 4.30 10.18", "O -0.46 3.20 11.72", "C 0.24 2.49 12.68", "C 0.90 3.50 13.64", "C 2.12 4.16 13.07", "F 1.86 4.69 11.73", "F 3.15 3.28 12.91", "C 2.67 5.43 13.78", "F 1.82 6.46 13.50", "F 3.89 5.72 13.25", "C 2.78 5.31 15.34", "F 1.50 5.26 15.84", "F 3.42 4.14 15.64", "C 3.53 6.49 16.04", "F 4.78 6.60 15.52", "F 2.84 7.64 15.75", "C 3.66 6.36 17.60", "F 2.43 6.09 18.12", "F 4.50 5.33 17.86", "C 4.21 7.66 18.29", "F 5.33 8.08 17.64", "F 3.26 8.64 18.21", "C 4.58 7.45 19.80", "F 5.68 6.66 19.89", "F 3.54 6.84 20.44", "C 4.90 8.77 20.59", "F 5.27 8.43 21.85", "F 5.91 9.44 20.00", "F 3.82 9.58 20.66", "H -0.44 1.86 13.30", "H 1.02 1.82 12.24", "H 1.23 3.01 14.57", "H 0.15 4.27 13.89", "O -2.67 7.12 11.42", "C -2.05 7.25 12.69", "C -1.47 8.67 12.89", "C -1.01 8.83 14.31", "F -0.08 7.86 14.63", "F -2.08 8.66 15.18", "C -0.37 10.21 14.65", "F -1.24 11.19 14.28", "F 0.77 10.35 13.88", "C 0.05 10.41 16.15", "F -1.05 10.27 16.95", "F 0.96 9.43 16.46", "C 0.71 11.78 16.52", "F 1.96 11.84 15.96", "F -0.04 12.80 16.02", "C 0.83 11.98 18.08", "F -0.38 12.39 18.56", "F 1.16 10.80 18.67", "C 1.90 13.04 18.51", "F 3.14 12.49 18.37", "F 1.81 14.13 17.69", "C 1.74 13.52 20.00", "F 1.40 12.46 20.79", "F 0.74 14.45 20.06", "C 3.03 14.16 20.60", "F 2.71 14.81 21.74", "F 3.95 13.21 20.88", "F 3.57 15.05 19.73", "H -2.80 7.05 13.47", "H -1.24 6.51 12.79", "H -2.26 9.42 12.70", "H -0.63 8.85 12.19", "O 4.08 9.61 11.48", "C 3.89 9.03 12.76", "C 3.93 10.10 13.86", "C 5.32 10.47 14.34", "F 6.03 11.14 13.36", "F 6.05 9.34 14.65", "C 5.27 11.38 15.61", "F 4.48 10.75 16.54", "F 4.65 12.55 15.23", "C 6.61 11.73 16.33", "F 7.21 10.56 16.71", "F 7.43 12.37 15.45", "C 6.44 12.60 17.63", "F 5.66 13.69 17.37", "F 5.83 11.82 18.57", "C 7.80 13.14 18.23", "F 8.67 12.09 18.37", "F 8.32 14.04 17.36", "C 7.65 13.84 19.63", "F 6.91 14.97 19.47", "F 7.01 13.01 20.51", "C 9.02 14.23 20.29", "F 9.84 14.80 19.36", "F 9.62 13.09 20.76", "C 8.91 15.24 21.48", "F 10.11 15.31 22.10", "F 8.58 16.47 21.03", "F 7.98 14.83 22.38", "H 2.90 8.55 12.81", "H 4.65 8.25 12.95", "H 3.38 9.73 14.74", "H 3.42 11.01 13.52", "H -2.58 4.51 10.96", "H 4.58 3.61 10.84", "H -6.17 3.65 10.86"]}, "run_times": ["rev-vdW-DF2 relaxation of a molecule in VASP, with the learned potential PET-MAD-S choosing the steps, 2 runs (33 atoms): 599 to 876 s each on 32 vCPUs (AMD EPYC).", "single points of a molecule in VASP, in rev-vdW-DF2, optB88-vdW, BEEF-vdW (33 atoms): 692 s on 32 vCPUs (AMD EPYC).", "single points of a molecule in VASP, in r²SCAN+rVV10 (33 atoms): 335 s on 32 vCPUs (AMD EPYC).", "search over packings with the learned potential PET-MAD-S and D3, 12 runs (108 to 219 atoms): 686 to 3,145 s each on 32 vCPUs (AMD EPYC, Intel Xeon).", "rev-vdW-DF2 relaxation in VASP, with the learned potential PET-MAD-S choosing the steps, 16 runs (60 to 219 atoms): 253 to 4,137 s each on 32 vCPUs (AMD EPYC, Intel Xeon).", "single points in VASP, in rev-vdW-DF2, optB88-vdW, BEEF-vdW, 6 runs (60 to 219 atoms): 282 to 3,134 s each on 32 vCPUs (AMD EPYC, Intel Xeon).", "single points in VASP, in r²SCAN+rVV10, 6 runs (60 to 219 atoms): 839 to 2,243 s each on 32 vCPUs (AMD EPYC, Intel Xeon).", "single points in VASP, in rev-vdW-DF2, with spin, 3 runs (93 to 219 atoms): 586 to 3,482 s each on 32 vCPUs (AMD EPYC, Intel Xeon).", "search over packings with the learned potential PET-MAD-S and D3, 6 runs (69 to 93 atoms): 200 to 604 s each on 16 vCPUs (AMD EPYC, Intel Xeon)."]}